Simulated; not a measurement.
{"formula": "AuAl5Te8", "space_group": "P-42m", "property": "effective masses", "method": {"name": "r²SCAN+rVV10 without spin–orbit coupling or phonons, as the bare bands' conductivity masses, averaged over each edge's carriers at 300 K", "program": "The DFT code and BoltzTraP2 26.3.1", "known_error": "In our tests against HSE06 with spin–orbit coupling, r²SCAN's mean masses were 8% off for the electrons of 12 semiconductors and 13% off for the holes of nine, which were mostly too light."}, "notes": ["A carrier's mass is the harmonic mean over directions.", "The distance to the next band is the least at one k-point, among the states within 0.1 eV of the edge.", "Spin–orbit coupling on its heavy atoms can change the masses markedly.", "Spin–orbit coupling splits a degenerate valence top, and can make the holes' density-of-states mass lighter.", "The remaining notes are on the crystal's structure and ground state.", "Without spin–orbit coupling, a narrow gap in r²SCAN+rVV10 of a compound of Sb, Te, Hg or Tl can be too wide as well as too narrow."], "structure": {"cell": {"a": 5.936, "c": 12.207}, "sites": [["Au", "1a", 0, 0, 0], ["Al", "1b", 0.5, 0.5, 0.5], ["Al", "4m", 0, 0.5, 0.2493], ["Te", "4n", 0.2324, 0.2324, 0.3861], ["Te", "4n", 0.2703, 0.2703, 0.8759]], "relaxed_in": "r²SCAN+rVV10", "starting_structure": "a guess, made by putting other elements into a structure that a learned potential had relaxed, and scaling its cell"}, "values": {"electron_mass_mₑ": 0.51, "electron_masses_by_direction_mₑ": {"in the ab plane": 0.44, "along c": 0.7}, "electron_density_of_states_mass_mₑ": 0.63, "effective_density_of_conduction_states_at_300_K_per_cm3": 1.3e+19, "conduction_bottom_at": "Γ", "distance_to_the_next_conduction_band_eV": 0.0, "hole_mass_mₑ": 0.76, "hole_masses_by_direction_mₑ": {"in the ab plane": 0.52, "along c": 11}, "hole_density_of_states_mass_mₑ": 2.6, "effective_density_of_valence_states_at_300_K_per_cm3": 1.1e+20, "valence_top_at": "A", "distance_to_the_next_valence_band_eV": 0.0}, "ground_state": {"method": "r²SCAN+rVV10", "program": "dft", "energy_above_hull_meV_per_atom": 17, "magnetic_order": "none"}, "notes_on_the_results": {"notes": ["Two bands meet at the valence top, to within 5 meV."]}, "run_times": {"this_property": ["r²SCAN+rVV10 single point with band energies, 6 runs (14 atoms, 32 k-points): from 12 s (bands at 24 k-points) to 58 s (bands at 320 k-points) on 16 vCPUs (AMD EPYC), summing to 4.1 min.", "r²SCAN+rVV10 single point with band energies (14 atoms, 32 k-points, bands at 1 k-point): 18 s on 4 vCPUs (AMD EPYC).", "BoltzTraP2, band interpolation and Boltzmann transport (14 atoms, 8 bands, 593 irreducible k-points): 8 s on 4 vCPUs (AMD EPYC).", "Together these used 67 vCPU-minutes."]}}